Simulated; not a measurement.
{"formula": "SrMg2(AsO4)2", "space_group": "P-1", "property": "infrared spectrum", "method": {"name": "r²SCAN, from the harmonic vibrations at Γ and the Born charges", "program": "dft", "known_error": "In our tests of r²SCAN on 200 measured infrared and Raman lines of 41 crystals, half of the frequencies were within 1.6% and nine in ten within 7%, soft ones worst, but no intensity was compared with a measurement."}, "notes": ["By symmetry, the optical modes are 39Ag, seen in Raman spectra alone; and 36Au, seen in infrared spectra alone.", "Only a few kinds of bond are examined in naming a mode's motion, so it may also stretch others.", "The lines are at their harmonic, transverse frequencies. Stability away from Γ wasn't calculated. Intensities are areas, averaged over directions and for a mole of the formula as it's written. A relative one has the largest as 100, and is null where symmetry forbids the line. Only the main shares of the kinetic energy are given.", "The remaining notes are on the crystal's structure and ground state.", "The gap in r²SCAN is typically 20 to 30% too narrow, by our tests."], "values": {"infrared_active_lines": 36, "strongest_line_cm-1": 781, "its_intensity_km_per_mol": 694, "total_intensity_km_per_mol": 6506, "highest_polar_longitudinal_frequency_cm-1": 925, "lines": [{"frequency_cm-1": 74, "symmetry": "Ag", "relative_intensity": null, "raman_active": true, "kinetic_energy": "Sr 55%, O 23%, As 16%"}, {"frequency_cm-1": 97, "symmetry": "Au", "relative_intensity": 10, "raman_active": false, "kinetic_energy": "Sr 63%, O 22%"}, {"frequency_cm-1": 102, "symmetry": "Ag", "relative_intensity": null, "raman_active": true, "kinetic_energy": "As 36%, Sr 31%, O 26%"}, {"frequency_cm-1": 110, "symmetry": "Ag", "relative_intensity": null, "raman_active": true, "kinetic_energy": "Sr 57%, O 20%, As 16%"}, {"frequency_cm-1": 114, "symmetry": "Au", "relative_intensity": 10, "raman_active": false, "kinetic_energy": "Sr 66%, O 20%"}, {"frequency_cm-1": 119, "symmetry": "Ag", "relative_intensity": null, "raman_active": true, "kinetic_energy": "O 40%, As 39%", "motion": "shifts AsO₄ groups"}, {"frequency_cm-1": 125, "symmetry": "Ag", "relative_intensity": null, "raman_active": true, "kinetic_energy": "Sr 32%, O 32%, As 25%"}, {"frequency_cm-1": 128, "symmetry": "Au", "relative_intensity": 3, "raman_active": false, "kinetic_energy": "O 49%, As 35%"}, {"frequency_cm-1": 136, "symmetry": "Ag", "relative_intensity": null, "raman_active": true, "kinetic_energy": "O 67%, As 26%"}, {"frequency_cm-1": 138, "symmetry": "Au", "relative_intensity": 8, "raman_active": false, "kinetic_energy": "As 45%, O 30%", "motion": "shifts AsO₄ groups"}, {"frequency_cm-1": 139, "symmetry": "Ag", "relative_intensity": null, "raman_active": true, "kinetic_energy": "Sr 38%, O 34%, As 23%"}, {"frequency_cm-1": 154, "symmetry": "Ag", "relative_intensity": null, "raman_active": true, "kinetic_energy": "As 48%, O 33%", "motion": "shifts AsO₄ groups"}, {"frequency_cm-1": 158, "symmetry": "Au", "relative_intensity": 4, "raman_active": false, "kinetic_energy": "As 49%, O 32%", "motion": "shifts AsO₄ groups"}, {"frequency_cm-1": 159, "symmetry": "Ag", "relative_intensity": null, "raman_active": true, "kinetic_energy": "O 36%, As 35%, Sr 22%"}, {"frequency_cm-1": 162, "symmetry": "Au", "relative_intensity": 11, "raman_active": false, "kinetic_energy": "O 46%, Sr 26%, As 25%"}, {"frequency_cm-1": 176, "symmetry": "Ag", "relative_intensity": null, "raman_active": true, "kinetic_energy": "O 45%, As 31%, Sr 18%"}, {"frequency_cm-1": 186, "symmetry": "Ag", "relative_intensity": null, "raman_active": true, "kinetic_energy": "O 44%, As 41%", "motion": "shifts AsO₄ groups"}, {"frequency_cm-1": 190, "symmetry": "Au", "relative_intensity": 11, "raman_active": false, "kinetic_energy": "O 38%, Sr 33%, As 18%"}, {"frequency_cm-1": 195, "symmetry": "Au", "relative_intensity": 3, "raman_active": false, "kinetic_energy": "O 88%", "motion": "turns AsO₄ groups"}, {"frequency_cm-1": 211, "symmetry": "Au", "relative_intensity": 8, "raman_active": false, "kinetic_energy": "O 77%, Mg 18%", "motion": "turns AsO₄ groups"}, {"frequency_cm-1": 215, "symmetry": "Au", "relative_intensity": 2, "raman_active": false, "kinetic_energy": "O 66%, Mg 25%", "motion": "turns AsO₄ groups"}, {"frequency_cm-1": 219, "symmetry": "Ag", "relative_intensity": null, "raman_active": true, "kinetic_energy": "O 82%", "motion": "turns AsO₄ groups"}, {"frequency_cm-1": 229, "symmetry": "Au", "relative_intensity": 18, "raman_active": false, "kinetic_energy": "O 63%, Mg 31%"}, {"frequency_cm-1": 231, "symmetry": "Ag", "relative_intensity": null, "raman_active": true, "kinetic_energy": "O 66%, Mg 27%"}, {"frequency_cm-1": 238, "symmetry": "Ag", "relative_intensity": null, "raman_active": true, "kinetic_energy": "O 58%, Mg 35%"}, {"frequency_cm-1": 256, "symmetry": "Au", "relative_intensity": 26, "raman_active": false, "kinetic_energy": "Mg 59%, O 31%"}, {"frequency_cm-1": 257, "symmetry": "Ag", "relative_intensity": null, "raman_active": true, "kinetic_energy": "O 53%, Mg 42%"}, {"frequency_cm-1": 270, "symmetry": "Ag", "relative_intensity": null, "raman_active": true, "kinetic_energy": "O 71%, Mg 24%"}, {"frequency_cm-1": 274, "symmetry": "Au", "relative_intensity": 5, "raman_active": false, "kinetic_energy": "O 70%, Mg 26%"}, {"frequency_cm-1": 290, "symmetry": "Ag", "relative_intensity": null, "raman_active": true, "kinetic_energy": "O 55%, Mg 35%"}, {"frequency_cm-1": 293, "symmetry": "Au", "relative_intensity": 35, "raman_active": false, "kinetic_energy": "O 68%, Mg 29%"}, {"frequency_cm-1": 308, "symmetry": "Au", "relative_intensity": 5, "raman_active": false, "kinetic_energy": "O 68%, Mg 23%"}, {"frequency_cm-1": 310, "symmetry": "Ag", "relative_intensity": null, "raman_active": true, "kinetic_energy": "O 51%, Mg 43%"}, {"frequency_cm-1": 317, "symmetry": "Au", "relative_intensity": 38, "raman_active": false, "kinetic_energy": "O 54%, Mg 35%"}, {"frequency_cm-1": 323, "symmetry": "Ag", "relative_intensity": null, "raman_active": true, "kinetic_energy": "O 62%, Mg 35%"}, {"frequency_cm-1": 332, "symmetry": "Au", "relative_intensity": 18, "raman_active": false, "kinetic_energy": "O 57%, Mg 33%", "motion": "bends AsO₄ groups"}, {"frequency_cm-1": 340, "symmetry": "Ag", "relative_intensity": null, "raman_active": true, "kinetic_energy": "O 59%, Mg 37%"}, {"frequency_cm-1": 359, "symmetry": "Au", "relative_intensity": 19, "raman_active": false, "kinetic_energy": "O 64%, Mg 20%, As 15%", "motion": "bends AsO₄ groups"}, {"frequency_cm-1": 365, "symmetry": "Ag", "relative_intensity": null, "raman_active": true, "kinetic_energy": "O 52%, Mg 33%"}, {"frequency_cm-1": 368, "symmetry": "Au", "relative_intensity": 1, "raman_active": false, "kinetic_energy": "Mg 41%, O 40%, As 20%"}, {"frequency_cm-1": 368, "symmetry": "Ag", "relative_intensity": null, "raman_active": true, "kinetic_energy": "O 58%, Mg 29%", "motion": "bends AsO₄ groups"}, {"frequency_cm-1": 376, "symmetry": "Ag", "relative_intensity": null, "raman_active": true, "kinetic_energy": "O 75%, Mg 20%", "motion": "bends AsO₄ groups"}, {"frequency_cm-1": 386, "symmetry": "Au", "relative_intensity": 13, "raman_active": false, "kinetic_energy": "O 89%", "motion": "bends AsO₄ groups"}, {"frequency_cm-1": 406, "symmetry": "Au", "relative_intensity": 12, "raman_active": false, "kinetic_energy": "O 63%, Mg 20%, As 17%", "motion": "bends AsO₄ groups"}, {"frequency_cm-1": 408, "symmetry": "Ag", "relative_intensity": null, "raman_active": true, "kinetic_energy": "O 69%, Mg 18%", "motion": "bends AsO₄ groups"}, {"frequency_cm-1": 424, "symmetry": "Au", "relative_intensity": 34, "raman_active": false, "kinetic_energy": "O 70%, Mg 16%", "motion": "bends AsO₄ groups"}, {"frequency_cm-1": 434, "symmetry": "Ag", "relative_intensity": null, "raman_active": true, "kinetic_energy": "O 55%, Mg 37%", "motion": "stretches Mg–O"}, {"frequency_cm-1": 441, "symmetry": "Ag", "relative_intensity": null, "raman_active": true, "kinetic_energy": "O 87%", "motion": "bends AsO₄ groups"}, {"frequency_cm-1": 442, "symmetry": "Au", "relative_intensity": 50, "raman_active": false, "kinetic_energy": "O 75%", "motion": "bends AsO₄ groups"}, {"frequency_cm-1": 450, "symmetry": "Au", "relative_intensity": 23, "raman_active": false, "kinetic_energy": "O 74%, Mg 20%", "motion": "bends AsO₄ groups"}, {"frequency_cm-1": 452, "symmetry": "Ag", "relative_intensity": null, "raman_active": true, "kinetic_energy": "O 65%, Mg 24%", "motion": "bends AsO₄ groups"}, {"frequency_cm-1": 456, "symmetry": "Au", "relative_intensity": 13, "raman_active": false, "kinetic_energy": "O 49%, Mg 43%", "motion": "stretches Mg–O"}, {"frequency_cm-1": 483, "symmetry": "Au", "relative_intensity": 55, "raman_active": false, "kinetic_energy": "O 69%, Mg 25%", "motion": "bends AsO₄ groups"}, {"frequency_cm-1": 484, "symmetry": "Ag", "relative_intensity": null, "raman_active": true, "kinetic_energy": "O 76%", "motion": "bends AsO₄ groups"}, {"frequency_cm-1": 500, "symmetry": "Ag", "relative_intensity": null, "raman_active": true, "kinetic_energy": "O 75%, Mg 15%", "motion": "bends AsO₄ groups"}, {"frequency_cm-1": 507, "symmetry": "Au", "relative_intensity": 57, "raman_active": false, "kinetic_energy": "O 78%", "motion": "bends AsO₄ groups"}, {"frequency_cm-1": 520, "symmetry": "Ag", "relative_intensity": null, "raman_active": true, "kinetic_energy": "O 82%", "motion": "bends AsO₄ groups"}, {"frequency_cm-1": 531, "symmetry": "Ag", "relative_intensity": null, "raman_active": true, "kinetic_energy": "O 65%, Mg 23%", "motion": "bends AsO₄ groups"}, {"frequency_cm-1": 545, "symmetry": "Au", "relative_intensity": 12, "raman_active": false, "kinetic_energy": "O 75%, Mg 15%", "motion": "bends AsO₄ groups"}, {"frequency_cm-1": 772, "symmetry": "Ag", "relative_intensity": null, "raman_active": true, "kinetic_energy": "O 83%, As 16%", "motion": "stretches As–O antisymmetrically"}, {"frequency_cm-1": 781, "symmetry": "Au", "relative_intensity": 100, "raman_active": false, "kinetic_energy": "O 82%, As 17%", "motion": "stretches As–O antisymmetrically"}, {"frequency_cm-1": 785, "symmetry": "Au", "relative_intensity": 63, "raman_active": false, "kinetic_energy": "O 82%, As 17%", "motion": "stretches As–O antisymmetrically"}, {"frequency_cm-1": 798, "symmetry": "Au", "relative_intensity": 54, "raman_active": false, "kinetic_energy": "O 81%, As 18%", "motion": "stretches As–O antisymmetrically"}, {"frequency_cm-1": 806, "symmetry": "Ag", "relative_intensity": null, "raman_active": true, "kinetic_energy": "O 85%", "motion": "stretches As–O antisymmetrically"}, {"frequency_cm-1": 812, "symmetry": "Au", "relative_intensity": 31, "raman_active": false, "kinetic_energy": "O 93%", "motion": "stretches As–O"}, {"frequency_cm-1": 817, "symmetry": "Ag", "relative_intensity": null, "raman_active": true, "kinetic_energy": "O 85%", "motion": "stretches As–O antisymmetrically"}, {"frequency_cm-1": 827, "symmetry": "Ag", "relative_intensity": null, "raman_active": true, "kinetic_energy": "O 87%", "motion": "stretches As–O"}, {"frequency_cm-1": 840, "symmetry": "Au", "relative_intensity": 57, "raman_active": false, "kinetic_energy": "O 86%", "motion": "stretches As–O"}, {"frequency_cm-1": 842, "symmetry": "Ag", "relative_intensity": null, "raman_active": true, "kinetic_energy": "O 94%", "motion": "stretches As–O"}, {"frequency_cm-1": 846, "symmetry": "Ag", "relative_intensity": null, "raman_active": true, "kinetic_energy": "O 85%, As 15%", "motion": "stretches As–O antisymmetrically"}, {"frequency_cm-1": 848, "symmetry": "Au", "relative_intensity": 43, "raman_active": false, "kinetic_energy": "O 89%", "motion": "stretches As–O"}, {"frequency_cm-1": 871, "symmetry": "Au", "relative_intensity": 29, "raman_active": false, "kinetic_energy": "O 85%", "motion": "stretches As–O"}, {"frequency_cm-1": 879, "symmetry": "Ag", "relative_intensity": null, "raman_active": true, "kinetic_energy": "O 87%", "motion": "stretches As–O"}, {"frequency_cm-1": 883, "symmetry": "Au", "relative_intensity": 56, "raman_active": false, "kinetic_energy": "O 84%, As 16%", "motion": "stretches As–O antisymmetrically"}, {"frequency_cm-1": 902, "symmetry": "Ag", "relative_intensity": null, "raman_active": true, "kinetic_energy": "O 79%, As 21%", "motion": "stretches As–O antisymmetrically"}]}, "structure": {"cell": {"a": 5.64, "b": 7.094, "c": 9.41, "alpha": 111.51, "beta": 100.95, "gamma": 98.58}, "sites": [["Sr", "2i", 0.2487, 0.2, 0.447], ["Mg", "2i", 0.1358, 0.8567, 0.0582], ["Mg", "2i", 0.4812, 0.3876, 0.1606], ["As", "2i", 0.103, 0.5779, 0.2579], ["As", "2i", 0.3455, 0.0238, 0.8019], ["O", "2i", 0.105, 0.9461, 0.8685], ["O", "2i", 0.1218, 0.399, 0.0833], ["O", "2i", 0.1562, 0.8178, 0.2614], ["O", "2i", 0.1706, 0.475, 0.7004], ["O", "2i", 0.2385, 0.9913, 0.6152], ["O", "2i", 0.3472, 0.5448, 0.3758], ["O", "2i", 0.4383, 0.1215, 0.1931], ["O", "2i", 0.4782, 0.7379, 0.0623]], "relaxed_in": "r²SCAN", "starting_structure": "a guess, made by putting other elements into another crystal's structure, and relaxing or resizing it with learned potentials"}, "ground_state": {"method": "r²SCAN", "program": "dft", "energy_above_hull_meV_per_atom": 0, "magnetic_order": "none"}, "notes_on_the_results": {"notes": ["The Born charges, as means over directions and each element's atoms, are 2.59 for Sr, 2.12 for Mg, 3.26 for As and −1.67 for O. A line's dipole needn't follow from the mean Born charges, since their principal values run from −2.37 to −1.14 for O."]}, "run_times": {"this_property": ["r²SCAN DFPT Γ-point phonons, permittivity and Born charges with their ground state (26 atoms, 36 k-points, further k-points of its own for the field's response): 92 s on 16 vCPUs (Intel Xeon)."]}}